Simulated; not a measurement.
{"property": "local vibrational modes of a defect", "host": "monoclinic HfO₂", "formula": "HfO2", "defect": "Al on a site of Hf paired with an interstitial H", "symbol": "Al_Hf–H_i", "charge": "-2", "space_group_of_the_host": "P2_1/c", "series": ["Local modes of an interstitial H paired with another defect, in monoclinic HfO₂", "Local modes of Al_Hf–H_i in monoclinic HfO₂, by charge", "Local modes of Al_Hf–H_i(-2) across hosts"], "method": "Every value is calculated by DFT, and not measured, in the plane-wave PAW program VASP 6.6.1, and is in the meta-GGA r²SCAN unless it's under another method's name. The cell has 96 sites, on the lattice of r²SCAN in our DFT code, with one mean-value k-point, a cutoff of 500 eV and the PAW files Al, H_GW, Hf_sv_GW and O_GW_new. Its charge has a uniform background, and its forces no correction for that. Each run began with a rough one in PBEsol, from neutral atoms, whose mismatch in charge can set off a BRMIX warning there. The form and spin that it starts from were the lowest at this charge in HSE06, in a search of many sites, shapes and spins in our DFT code, on an earlier build, in which this charge is stable for some Fermi levels. That leaves out states whose carrier spreads into the host's bands. Such a search misses a lower form in about 4% of cases. r²SCAN relaxed that start, and moved each light atom (H#1 and Al#2) by ±0.02 Å along three axes. The other force constants began as the perfect supercell's in r²SCAN, with guessed springs for new bonds. Those that a local mode needs were then calculated, by further moves along it, until at least 95% of it lay along calculated moves. That analysis is by our own code. To compare methods, the screened hybrid HSE06 and the GGAs PBEsol and RPBE were each set to relax the defect in that cell, and to move it there along the highest of those modes, up to three (only the highest of a degenerate set), allowing for a small change in their shape. All keep that one lattice. Each method's own would change its values. There is no dispersion term, spin–orbit coupling, temperature or zero-point expansion of the lattice.", "lab_check": "For modes of H, r²SCAN passed a check against 43 measured lines, mostly stretches, in Si, Ge, III–V and II–VI compounds and oxides. Taking the anharmonic fundamental where one is given, it was 3.3% off on average and 12% at worst, and its changes between defects in one host were 15% off, with the right sign in all 61 that were over 3%. Ten of those stretches have only a harmonic value, which was 5% too high on average. With the same anharmonic shifts, HSE06 was about 4% off (mostly too high), PBEsol 6% (mostly too low) and RPBE 3%. For modes of heavier atoms, r²SCAN passed a check against 45 measured lines in semiconductors, with none in an oxide. It found no mode for one. Its harmonic values of the rest were 2.0% off on average and 9% at worst, and its changes between defects in one host were 8% off, with the right sign in 269 of the 270 that were over 3%. HSE06 was about 2% off, and PBEsol and RPBE 3 to 4% too low. Over both H and heavier atoms, 45 isotope shifts were 4.6% off. Most of the measured lines were read in abstracts, reviews and tables, and no mode in a gap of the host's bands was among them.", "known_error": "In 95 defects in oxides, nitrides and other crystals with wide gaps, a cell of about twice this size changed local modes by 0.5% on average and 2.6% at most, but for one that relaxed otherwise. A 2×2×2 k-mesh changed those of about 120 defects by 0.2% on average and 3% at most. Harder PAW files at 950 eV changed 115 defects' modes by 0.5% on average and 7% at most. Moving every atom changed three defects' by at most 0.2%. A mode near a band's edge can count as local in one cell and not in another, and one can be missed if it's weakly localised, above all in a gap, or if it lies mostly on a displaced neighbour. Under 1,000 cm⁻¹ HSE06's values, which come from its forces, are now and then rough. ", "definitions": "A local mode here lies outside the perfect crystal's phonon bands (over 1% above their top, or in a gap and 2.5% clear of them), and has at least 30% of its kinetic energy on the light atoms and their neighbours. The defect's other atoms may have modes of their own, which are given apart, and only where they were calculated and lie over 2% above the bands. The point group is that of the atoms within about 3 Å of the defect, to 0.05 Å. Modes that it makes degenerate are given as one, at their mean, since the cell's shape and its k-points can split them, and can lower the point group too. Wavenumbers are harmonic unless they're called anharmonic, and are for each element's commonest isotope. Whether a mode shows in infrared absorption or Raman scattering isn't calculated. A light atom's force constants and own wavenumbers are with every other atom held, along its three principal axes, and aren't lines of a spectrum. Its quartiles are those of the wavenumbers among which its kinetic energy along that axis is shared once all atoms move. Inside the host's bands these are rough, since they rest mostly on the perfect crystal's force constants, and are no sharp lines. A small v is a vacancy.", "structure_in_r²SCAN": {"shape": "One H lies between the sites, with 3 Hf at 2.06 to 2.20 Å and 5 O at 2.11 to 2.45 Å. One Al lies on a 7-fold site of Hf, with 6 O at 1.85 to 2.21 Å. Those two atoms are 4.07 Å apart.", "point_group": "C1", "atoms_Å": {"H#1": "0.000 0.000 0.000", "Al#2": "-2.682 2.640 1.542", "O#3": "-4.205 3.685 1.418", "O#4": "-1.163 1.644 0.927", "O#5": "-3.591 1.189 2.430", "O#6": "-3.289 1.944 -0.166", "Hf#7": "0.132 -2.020 -0.397", "O#8": "-1.896 3.878 3.045", "Hf#9": "-0.355 0.037 2.072", "O#10": "-1.672 -1.151 0.593", "O#11": "1.520 -0.839 -1.348", "Hf#12": "-2.012 0.438 -0.775", "O#13": "-1.467 4.161 0.492", "O#14": "0.849 -1.583 1.490", "O#15": "-0.494 1.558 -1.819", "O#16": "-0.981 -1.085 -2.073"}, "largest_force_left_eV/Å": 0.007}, "electrons_in_r²SCAN": {"net_spin_μB": 0, "least_gap_within_one_spin_at_the_k_point_eV": 3.87, "energies_of_other_net_spins_above_it_unrelaxed_eV": {"2 μB": 4.2}}, "top_of_the_host's_phonon_bands_in_r²SCAN": "820 cm⁻¹, from the force constants of a perfect cell of 144 sites. Those lack the long-range field of the longest longitudinal optical waves, which may lie higher, or in a gap. Without that field a gap among the optical bands can also close, and a mode in it then isn't listed.", "local_modes": [{"r²SCAN_wavenumber_cm⁻¹": 1408, "degeneracy": 1, "lies": "72% above the host's phonon bands", "shares_of_its_kinetic_energy": {"H#1": 0.97, "O#10": 0.02}, "moves_for_a_longest_of_1": {"H#1": "0.74 0.25 -0.63"}, "changes_of_bonds_with_those_moves": {"H#1–Hf#9": 0.74, "H#1–O#10": 0.93, "H#1–O#11": -0.82, "H#1–Hf#12": 0.41, "H#1–O#4": 0.47, "H#1–O#14": 0.3, "H#1–O#15": -0.48, "H#1–O#16": -0.12}, "isotopes_in_r²SCAN": [{"change": "D in place of H at H#1", "wavenumber_cm⁻¹": 1014, "shift_cm⁻¹": -394.3, "ratio_of_H's_to_D's": 1.389}], "by_method_cm⁻¹": {"r²SCAN": 1408, "HSE06": 1406, "PBEsol": 1349, "RPBE": 1389}, "methods'_range_as_%_of_their_mean": 4.3}, {"r²SCAN_wavenumber_cm⁻¹": 1314, "degeneracy": 1, "lies": "60% above the host's phonon bands", "shares_of_its_kinetic_energy": {"H#1": 0.96}, "moves_for_a_longest_of_1": {"H#1": "-0.23 0.97 0.10"}, "changes_of_bonds_with_those_moves": {"H#1–Hf#7": 0.98, "H#1–Hf#9": -0.16, "H#1–O#10": 0.33, "H#1–O#11": 0.61, "H#1–Hf#12": -0.37, "H#1–O#4": -0.92, "H#1–O#14": 0.69, "H#1–O#15": -0.6, "H#1–O#16": 0.41}, "isotopes_in_r²SCAN": [{"change": "D in place of H at H#1", "wavenumber_cm⁻¹": 954, "shift_cm⁻¹": -360.3, "ratio_of_H's_to_D's": 1.378}], "by_method_cm⁻¹": {"r²SCAN": 1314, "HSE06": 1324, "PBEsol": 1281, "RPBE": 1302}, "methods'_range_as_%_of_their_mean": 3.3}, {"r²SCAN_wavenumber_cm⁻¹": 991, "degeneracy": 1, "lies": "21% above the host's phonon bands", "shares_of_its_kinetic_energy": {"H#1": 0.79, "O#10": 0.06, "O#14": 0.06}, "moves_for_a_longest_of_1": {"H#1": "0.62 0.06 0.78", "O#10": "-0.02 -0.04 0.05", "O#14": "-0.03 0.06 -0.01"}, "changes_of_bonds_with_those_moves": {"H#1–Hf#7": 0.17, "H#1–Hf#9": -0.66, "H#1–O#10": 0.36, "H#1–Hf#12": 0.83, "H#1–O#14": -0.74, "H#1–O#15": 0.69, "H#1–O#16": 0.94}, "isotopes_in_r²SCAN": [{"change": "D in place of H at H#1", "no_value": "It then mixes with other modes, or no longer counts as local."}], "by_method_cm⁻¹": {"r²SCAN": 991, "HSE06": 1012, "PBEsol": 970, "RPBE": 985}, "methods'_range_as_%_of_their_mean": 4.2}], "light_atoms_in_r²SCAN": [{"atom": "H#1", "neighbours_Å": {"Hf#7": 2.063, "Hf#9": 2.103, "O#10": 2.115, "O#11": 2.198, "Hf#12": 2.201, "O#4": 2.217, "O#14": 2.334, "O#15": 2.445, "O#16": 2.537}, "principal_axes": [{"axis": "0.73 0.25 -0.63", "force_constant_eV/Å²": 7.17, "own_wavenumber_cm⁻¹": 1391, "quartiles_cm⁻¹": [1410, 1410, 1410]}, {"axis": "-0.25 0.96 0.10", "force_constant_eV/Å²": 6.17, "own_wavenumber_cm⁻¹": 1290, "quartiles_cm⁻¹": [1310, 1310, 1310]}, {"axis": "-0.63 -0.08 -0.77", "force_constant_eV/Å²": 3.13, "own_wavenumber_cm⁻¹": 918, "quartiles_cm⁻¹": [990, 990, 990]}], "harmonic_zero_point_energy_saved_by_D_meV": 64}, {"atom": "Al#2", "neighbours_Å": {"O#3": 1.852, "O#4": 1.917, "O#5": 1.929, "O#6": 1.942, "O#8": 2.1, "O#13": 2.212}, "principal_axes": [{"axis": "-0.84 0.54 0.02", "force_constant_eV/Å²": 20.5, "own_wavenumber_cm⁻¹": 455, "quartiles_cm⁻¹": [380, 430, 510]}, {"axis": "0.17 0.23 0.96", "force_constant_eV/Å²": 11.1, "own_wavenumber_cm⁻¹": 334, "quartiles_cm⁻¹": [250, 310, 370]}, {"axis": "0.52 0.81 -0.29", "force_constant_eV/Å²": 9.12, "own_wavenumber_cm⁻¹": 303, "quartiles_cm⁻¹": [160, 240, 370]}]}], "bonds_by_method_Å": {"mean from H#1 to Hf#7 and Hf#9": {"r²SCAN": 2.083, "HSE06": 2.094, "PBEsol": 2.094, "RPBE": 2.08}, "mean from Al#2 to O#3 and O#4": {"r²SCAN": 1.885, "HSE06": 1.883, "PBEsol": 1.892, "RPBE": 1.892}}, "host_crystal": {"primitive_cell_Å": ["5.1136 0.0000 -0.0068", "0.0000 5.1816 0.0000", "-0.8647 0.0000 5.2237"], "supercell_matrices": {"96 sites": [[0, 0, -2], [2, 0, 1], [-1, -2, 0]]}}, "run_times": ["r²SCAN relaxation, force constants and local modes, in VASP, in the small cell (97 atoms): 1,877 s on 32 vCPUs (Intel Xeon).", "HSE06 relaxation and displacements, in VASP, in the small cell (97 atoms): 5,951 s on 32 vCPUs (AMD EPYC).", "PBEsol relaxation and displacements, in VASP, in the small cell (97 atoms): 1,662 s on 16 vCPUs (Intel Xeon).", "RPBE relaxation and displacements, in VASP, in the small cell (97 atoms): 1,411 s on 16 vCPUs (AMD EPYC).", "r²SCAN single point at another spin, in VASP, in the small cell (97 atoms): 346 s on 32 vCPUs (AMD EPYC)."]}